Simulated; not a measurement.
{"subject": "The ideal tensile strength of the Σ5 (210)[001] symmetric tilt boundary of Cu (fcc), with P in place of Cu", "series": ["Tensile strength of the Σ5 (210)[001] symmetric tilt boundary of Cu (fcc) with guests, at 7.0 atoms per nm²", "Tensile strength of grain boundaries of Cu (fcc) with P"], "method": "Plane-wave PAW DFT in VASP 6.6.1 (our patched build, which its runs name), at 0 K, without vibrations or spin–orbit coupling. A periodic bicrystal is stretched along its boundaries' normal, with its width held at the bulk's and no shear strain, and its atoms are relaxed at each step. The strength is the highest normal stress on that path. r²SCAN, PBEsol and RPBE each have a path of their own, on their own lattice and with their own random shaking. The cell is too small for a crack or a dislocation to start locally, so this is an ideal strength, far above a real one. The cell has 30 sites, is 3.6 Å across at its narrowest, and has two equivalent boundaries about 12 Å apart. Their starting form was proposed by a search on potentials, relaxed by DFT in our DFT code, and scaled to VASP's lattice. Strains count from that clean cell's height. Each boundary has one P atom for every 0.14 nm², started at the site that was lowest for it in a wider cell, though another may be lower at this coverage. Whether so much would gather there isn't tested. A large guest's path starts compressed, and that of a small one on a site may start stretched. The clean boundary is pulled in the same cell, which may be wider than its smallest repeat, and so weaker. The steps are of 3% strain, until the stress has fallen by a fifth, or for three steps after its highest. A bicrystal goes on past such a fall while it has slid more than it has opened, and for up to six steps after its highest while its stress is rising again. Two more, of 1.5% and 0.75%, then start from the highest point so far, and from any earlier peak that it fell a fifth from. Each step's start is shaken by 0.02 Å, and relaxed without symmetry, by an optimiser of ours, to 0.008 eV/Å, or until its stress is 30% under the highest. So a stress that is marked as not fully relaxed shows only where we stopped, and might have fallen to nothing. No test for saddles follows, and the highest point usually lies slightly past an instability. The datasets are Cu and P, the cutoff is 450 eV, and the Gaussian smearing is 0.15 eV. The bicrystal's mesh is 9×7×1. Stresses are corrected for the basis's own (Pulay) stress, which was found from the bulk's energies, and is +0.9 GPa in r²SCAN. The k-points that are listed for the lattice's runs are counted before the crystal's symmetry reduced them. The paths have no spin.", "known_errors": "In our tests, other shaking and a finer k-mesh changed 15 strengths of six boundaries by a median 2%, but one by over 10% (Cu with Bi), and moved Cu's stresses before the peak by up to 9% of its strength, and Al's by about 5%. Merely rerunning an Ir boundary that rearranges changed its strength by up to 12%. Doubling the cell's narrow side lowered the strength of Mo's Σ5 (310) by 11%, and made the Σ3 (111) of Mo and W give way sooner too, but didn't change that of NiAl's Σ5 (310). A second code, our DFT code, with the unstretched cell's height and shear relaxed, gave seven r²SCAN strengths from 5% lower to 0.5% higher. ", "lab_check": "This sort passed its lab check, of the sign of a guest's effect in metals, but with no margin. By the median of two or three boundaries, r²SCAN had the right sign for 36 of 37 pairs of guest and metal that mechanical tests find embrittled, and for 4 of 6 that they find strengthened. Three of those six changes are within 2% of zero, and it wrongly has Th weaken Ir by about 30%. Two more pairs had too few values. Most of the measurements are loose, and the strengths' sizes are unchecked.", "the_clean_boundary": {"strain_percent_and_stress_GPa": {"r²SCAN": [[0.0, 0.1], [3.0, 5.1], [6.0, 9.4], [9.0, 12.8], [12.0, 15.6], [15.0, 17.8], [16.5, 18.8], [17.25, 19.2], [18.0, 10.7, "not fully relaxed"]], "PBEsol": [[0.0, 0.2], [3.0, 5.4], [6.0, 9.8], [9.0, 13.3], [12.0, 16.2], [15.0, 18.5], [18.0, 20.2], [21.0, 21.4], [21.75, 14.6, "not fully relaxed"], [22.5, 15.1, "not fully relaxed"], [24.0, 14.5, "not fully relaxed"]], "RPBE": [[0.0, -0.2], [3.0, 3.8], [6.0, 7.1], [9.0, 9.7], [12.0, 11.7], [15.0, 13.4], [18.0, 14.8], [18.75, 9.6, "not fully relaxed"], [19.5, 9.9, "not fully relaxed"], [21.0, 9.8, "not fully relaxed"]]}, "strength_GPa": {"r²SCAN": 19.2, "PBEsol": 21.4, "RPBE": 14.8}, "r²SCAN_at_the_highest_stress": {"mean_sideways_stress_GPa": 13.2, "shear_stress_on_the_plane_GPa": 0.0}, "r²SCAN_structures": {"most_stretched_bond": {"atoms": "Cu–Cu", "length_A": {"at_0_percent": 2.66, "at_the_highest_stress": 3.28}, "its_nearer_atom_from_a_boundary_A": 0.0}, "roomiest_hole": {"at_0_percent": {"radius_to_the_nearest_nucleus_A": 2.0, "that_atom's_first_distance_from_a_boundary_A": 2}, "at_the_highest_stress": {"radius_to_the_nearest_nucleus_A": 2.3, "that_atom's_first_distance_from_a_boundary_A": 0}, "at_18_percent_not_fully_relaxed": {"radius_to_the_nearest_nucleus_A": 2.9, "that_atom's_first_distance_from_a_boundary_A": 2}}, "largest_sideways_slip_between_neighbours_A": {"at_the_highest_stress": 0.1, "at_18_percent_not_fully_relaxed": 0.7}}}, "the_boundary_with_P": {"strain_percent_and_stress_GPa": {"r²SCAN": [[0.0, 2.0], [3.0, 6.7], [6.0, 10.6], [9.0, 13.5], [9.75, 12.3], [10.5, 12.5], [12.0, 13.1], [15.0, 11.8], [18.0, 13.4], [21.0, 9.6, "not fully relaxed"]], "PBEsol": [[0.0, 2.5], [3.0, 7.9], [6.0, 12.0], [9.0, 14.8], [10.5, 15.9], [11.25, 16.4], [12.0, 14.1], [15.0, 12.3], [18.0, 14.0], [21.0, 7.1, "not fully relaxed"]], "RPBE": [[0.0, 2.2], [3.0, 6.1], [6.0, 9.0], [9.0, 11.1], [10.5, 11.9], [11.25, 9.9], [12.0, 7.5, "not fully relaxed"], [15.0, 9.1], [18.0, 10.1], [21.0, 5.2, "not fully relaxed"]]}, "strength_GPa": {"r²SCAN": 13.5, "PBEsol": 16.4, "RPBE": 11.9}, "r²SCAN_at_the_highest_stress": {"mean_sideways_stress_GPa": 7.8, "shear_stress_on_the_plane_GPa": 0.0}, "r²SCAN_structures": {"most_stretched_bond": {"atoms": "Cu–Cu", "length_A": {"at_0_percent": 2.76, "at_the_highest_stress": 3.19}, "its_nearer_atom_from_a_boundary_A": 0.1}, "roomiest_hole": {"at_0_percent": {"radius_to_the_nearest_nucleus_A": 1.8, "that_atom's_first_distance_from_a_boundary_A": 1}, "at_the_highest_stress": {"radius_to_the_nearest_nucleus_A": 2.0, "that_atom's_first_distance_from_a_boundary_A": 1}, "at_21_percent_not_fully_relaxed": {"radius_to_the_nearest_nucleus_A": 2.8, "that_atom's_first_distance_from_a_boundary_A": 0}}, "largest_sideways_slip_between_neighbours_A": {"at_the_highest_stress": 0.2, "at_21_percent_not_fully_relaxed": 2.1}}}, "result": {"strength_GPa": {"r²SCAN": 13.5, "PBEsol": 16.4, "RPBE": 11.9}, "change_from_the_clean_boundary_percent": {"r²SCAN": -29.6, "PBEsol": -23.2, "RPBE": -19.5}, "agreement": "The methods span 28% of the highest strength. In r²SCAN, PBEsol and RPBE it's weaker than the clean boundary."}, "structure": {"about": "The bicrystal at its highest stress, relaxed in r²SCAN, in Cartesian Å. Its boundaries began near 0.5 and 0.0 of its height.", "cell": [[3.583, 0.0, 0.0], [-1.791, 4.006, 0.0], [0.0, 0.0, 26.961]], "atoms": ["Cu -0.89 3.51 27.15", "Cu 0.90 1.95 1.09", "Cu 2.69 0.37 1.97", "Cu -0.89 2.81 2.81", "Cu 0.90 1.22 3.65", "Cu 0.90 3.64 4.57", "Cu -0.89 2.06 5.40", "Cu 0.90 0.48 6.26", "Cu 0.90 2.89 7.16", "Cu 2.69 1.31 8.00", "Cu 0.90 -0.26 8.86", "Cu 0.90 2.18 9.73", "Cu 2.69 0.59 10.61", "Cu -0.89 2.98 11.66", "Cu 2.69 0.51 13.68", "Cu 0.90 2.07 14.57", "Cu -0.90 3.65 15.46", "Cu 2.69 1.21 16.29", "Cu 0.89 2.80 17.14", "Cu 0.89 0.38 18.05", "Cu 2.68 1.96 18.88", "Cu 0.89 3.54 19.75", "Cu 0.89 1.12 20.64", "Cu -0.90 2.70 21.48", "Cu 0.89 4.28 22.34", "Cu 0.89 1.84 23.21", "Cu -0.90 3.42 24.09", "Cu 2.69 1.03 25.14", "P 0.90 1.32 12.18", "P 0.90 2.69 25.65"]}, "run_times": ["r²SCAN stresses of the perfect crystal, for its lattice, in VASP (1 atoms): 138 s on 16 vCPUs (AMD EPYC).", "PBEsol stresses of the perfect crystal, for its lattice, in VASP (1 atoms): 50 s on 16 vCPUs (AMD EPYC).", "RPBE stresses of the perfect crystal, for its lattice, in VASP (1 atoms): 86 s on 16 vCPUs (AMD EPYC).", "r²SCAN relaxation in VASP, 19 runs (30 atoms): 1,007 to 7,568 s each on 32 vCPUs (AMD EPYC, Intel Xeon).", "PBEsol relaxation in VASP, 21 runs (30 atoms): 342 to 3,177 s each on 32 vCPUs (AMD EPYC, Intel Xeon).", "RPBE relaxation in VASP, 20 runs (30 atoms): 472 to 3,437 s each on 32 vCPUs (AMD EPYC, Intel Xeon)."]}